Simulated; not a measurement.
{"series": "On fluorinated α-Al₂O₃(0001), with 10.2 F per nm², one Al atom takes one NMe₃ after another", "what_changes": "their number", "about": "These values are gathered from the members' own records, and the series may have further members that aren't given here. A pair of members is compared in the methods that have both. The methods disagree on it if two put it in opposite orders, each by more than any stated margin, and it's otherwise too close to tell if one is within that margin. Signs are counted likewise. A percentage is null where the mean size is within the margin. Agreement between methods doesn't show that they're right.", "quantities": [{"quantity": "the energy to take up the last ligand, in eV", "methods_and_checks": ["A model of a step in thermal atomic layer etching. Materials and reagents are varied systematically, so this pair needn't be a known or workable etch. Each value is the energy of its equation's right side less the left, so a large positive one is a very unfavourable step. What isn't in square brackets is a gas. Each gas is the one written molecule, though some would condense or form dimers, as those of Al and Ga do strongly. Plane-wave PAW DFT, with no zero-point terms. Learned potentials proposed the structures, r²SCAN+rVV10 converged them, and any other method is a single point on those. RPBE has no dispersion term, so can put a state that dispersion binds, as it does a large adsorbed molecule, far too high. This sort of step hasn't been checked against measurements on surfaces. With two or more ligands on the atom, one search alone can miss a far lower form. "], "members": [{"member": "1", "note": "[surface] + NMe₃ → [Al with 1 NMe₃]. It starts from a rebuilt surface, 0.97 eV below the prepared one in r²SCAN+rVV10, in which the Al atom has moved 5.5 Å and has 3 F and 3 O as neighbours. With 1 NMe₃, 1 of the surface's own F has gone to a new site, and that state's energy includes this, on which the methods can differ much. NMe₃ is trimethylamine. By a learned potential, the surface with 1 NMe₃ on its Al atom is metastable by about 0.5 eV. Its own record lists a doubt.", "r²SCAN+rVV10": -1.63, "HSE06-D3(BJ)": -1.6, "rev-vdW-DF2": -1.46, "RPBE": -0.64, "ωB97M-V": -1.64}, {"member": "2", "note": "[Al with 1 NMe₃] + NMe₃ → [Al with 2 NMe₃]. It starts from a rebuilt surface, 0.97 eV below the prepared one in r²SCAN+rVV10, in which the Al atom has moved 5.5 Å and has 3 F and 3 O as neighbours. With 1 NMe₃, 1 of the surface's own F has gone to a new site, and that state's energy includes this, on which the methods can differ much. With 2 NMe₃, the Al atom has moved 3.7 Å from its place in the rebuilt surface, and is already partly removed. NMe₃ is trimethylamine. By a learned potential, the surface with 2 NMe₃ on its Al atom is metastable by about 2.1 eV. Its own record lists a doubt.", "r²SCAN+rVV10": -0.33, "HSE06-D3(BJ)": -0.33, "rev-vdW-DF2": -0.32, "RPBE": 0.16, "ωB97M-V": -0.4}], "agreement": {"margin": 0.03, "all methods but RPBE": {"on_each_member's_sign": {"agree": 2, "disagree": 0}, "on_each_pair's_order": {"agree": 1, "disagree": 0}}, "all methods": {"on_each_member's_sign": {"agree": 1, "disagree": 1}, "on_each_pair's_order": {"agree": 1, "disagree": 0}}, "HSE06-D3(BJ) against r²SCAN+rVV10": {"on_each_member's_sign": {"agree": 2, "disagree": 0}, "on_each_pair's_order": {"agree": 1, "disagree": 0}, "mean_difference": 0.015, "mean_absolute_difference_as_percent_of_the_mean_size": 1.5, "mean_absolute_difference_in_changes_between_members_as_percent_of_their_mean_size": 2.3}, "rev-vdW-DF2 against r²SCAN+rVV10": {"on_each_member's_sign": {"agree": 2, "disagree": 0}, "on_each_pair's_order": {"agree": 1, "disagree": 0}, "mean_difference": 0.09, "mean_absolute_difference_as_percent_of_the_mean_size": 9.2, "mean_absolute_difference_in_changes_between_members_as_percent_of_their_mean_size": 12.3}, "ωB97M-V against r²SCAN+rVV10": {"on_each_member's_sign": {"agree": 2, "disagree": 0}, "on_each_pair's_order": {"agree": 1, "disagree": 0}, "mean_difference": -0.04, "mean_absolute_difference_as_percent_of_the_mean_size": 4.1, "mean_absolute_difference_in_changes_between_members_as_percent_of_their_mean_size": 4.6}, "RPBE against r²SCAN+rVV10": {"on_each_member's_sign": {"agree": 1, "disagree": 1}, "on_each_pair's_order": {"agree": 1, "disagree": 0}, "mean_difference": 0.74, "mean_absolute_difference_as_percent_of_the_mean_size": 75.5, "mean_absolute_difference_in_changes_between_members_as_percent_of_their_mean_size": 38.5}}}, {"quantity": "the energy for the atom to leave with its ligands, in eV", "methods_and_checks": ["A model of a step in thermal atomic layer etching. Materials and reagents are varied systematically, so this pair needn't be a known or workable etch. Each value is the energy of its equation's right side less the left, so a large positive one is a very unfavourable step. What isn't in square brackets is a gas. Each gas is the one written molecule, though some would condense or form dimers, as those of Al and Ga do strongly. Plane-wave PAW DFT, with no zero-point terms. Learned potentials proposed the structures, r²SCAN+rVV10 converged them, and any other method is a single point on those. RPBE has no dispersion term, so can put a state that dispersion binds, as it does a large adsorbed molecule, far too high. This sort of step hasn't been checked against measurements on surfaces. With two or more ligands on the atom, one search alone can miss a far lower form. "], "members": [{"member": "1", "note": "[Al with 1 NMe₃] → [vacancy] + AlF₃(NMe₃). It starts from a rebuilt surface, 0.97 eV below the prepared one in r²SCAN+rVV10, in which the Al atom has moved 5.5 Å and has 3 F and 3 O as neighbours. With 1 NMe₃, 1 of the surface's own F has gone to a new site, and that state's energy includes this, on which the methods can differ much. By a learned potential, the surface with 1 NMe₃ on its Al atom is metastable by about 0.5 eV. Its own record lists a doubt.", "r²SCAN+rVV10": 3.96, "HSE06-D3(BJ)": 3.88, "rev-vdW-DF2": 3.45, "RPBE": 1.99, "ωB97M-V": 3.88}, {"member": "2", "note": "[Al with 2 NMe₃] → [vacancy] + AlF₃(NMe₃)₂. It starts from a rebuilt surface, 0.97 eV below the prepared one in r²SCAN+rVV10, in which the Al atom has moved 5.5 Å and has 3 F and 3 O as neighbours. With 2 NMe₃, the Al atom has moved 3.7 Å from its place in the rebuilt surface, and is already partly removed. By a learned potential, the surface with 2 NMe₃ on its Al atom is metastable by about 2.1 eV. Its own record lists a doubt.", "r²SCAN+rVV10": 3.2, "HSE06-D3(BJ)": 3.28, "rev-vdW-DF2": 2.86, "RPBE": 1.45, "ωB97M-V": 3.23}], "agreement": {"margin": 0.03, "all methods but RPBE": {"on_each_member's_sign": {"agree": 2, "disagree": 0}, "on_each_pair's_order": {"agree": 1, "disagree": 0}}, "all methods": {"on_each_member's_sign": {"agree": 2, "disagree": 0}, "on_each_pair's_order": {"agree": 1, "disagree": 0}}, "HSE06-D3(BJ) against r²SCAN+rVV10": {"on_each_member's_sign": {"agree": 2, "disagree": 0}, "on_each_pair's_order": {"agree": 1, "disagree": 0}, "mean_difference": 0.0, "mean_absolute_difference_as_percent_of_the_mean_size": 2.2, "mean_absolute_difference_in_changes_between_members_as_percent_of_their_mean_size": 21.1}, "rev-vdW-DF2 against r²SCAN+rVV10": {"on_each_member's_sign": {"agree": 2, "disagree": 0}, "on_each_pair's_order": {"agree": 1, "disagree": 0}, "mean_difference": -0.425, "mean_absolute_difference_as_percent_of_the_mean_size": 11.9, "mean_absolute_difference_in_changes_between_members_as_percent_of_their_mean_size": 22.4}, "ωB97M-V against r²SCAN+rVV10": {"on_each_member's_sign": {"agree": 2, "disagree": 0}, "on_each_pair's_order": {"agree": 1, "disagree": 0}, "mean_difference": -0.025, "mean_absolute_difference_as_percent_of_the_mean_size": 1.5, "mean_absolute_difference_in_changes_between_members_as_percent_of_their_mean_size": 14.5}, "RPBE against r²SCAN+rVV10": {"on_each_member's_sign": {"agree": 2, "disagree": 0}, "on_each_pair's_order": {"agree": 1, "disagree": 0}, "mean_difference": -1.86, "mean_absolute_difference_as_percent_of_the_mean_size": 52.0, "mean_absolute_difference_in_changes_between_members_as_percent_of_their_mean_size": 28.9}}}, {"quantity": "the energy of the whole removal from this site, in eV", "methods_and_checks": ["A model of a step in thermal atomic layer etching. Materials and reagents are varied systematically, so this pair needn't be a known or workable etch. Each value is the energy of its equation's right side less the left, so a large positive one is a very unfavourable step. What isn't in square brackets is a gas. Each gas is the one written molecule, though some would condense or form dimers, as those of Al and Ga do strongly. Plane-wave PAW DFT, with no zero-point terms. Learned potentials proposed the structures, r²SCAN+rVV10 converged them, and any other method is a single point on those. RPBE has no dispersion term, so can put a state that dispersion binds, as it does a large adsorbed molecule, far too high. This sort of step hasn't been checked against measurements on surfaces. With two or more ligands on the atom, one search alone can miss a far lower form. "], "members": [{"member": "1", "note": "[surface] + NMe₃ → [vacancy] + AlF₃(NMe₃). It starts from a rebuilt surface, 0.97 eV below the prepared one in r²SCAN+rVV10, in which the Al atom has moved 5.5 Å and has 3 F and 3 O as neighbours. Its own record lists a doubt.", "r²SCAN+rVV10": 2.33, "HSE06-D3(BJ)": 2.28, "rev-vdW-DF2": 1.99, "RPBE": 1.36, "ωB97M-V": 2.24}, {"member": "2", "note": "[surface] + 2 NMe₃ → [vacancy] + AlF₃(NMe₃)₂. It starts from a rebuilt surface, 0.97 eV below the prepared one in r²SCAN+rVV10, in which the Al atom has moved 5.5 Å and has 3 F and 3 O as neighbours. Its own record lists a doubt.", "r²SCAN+rVV10": 1.24, "HSE06-D3(BJ)": 1.35, "rev-vdW-DF2": 1.08, "RPBE": 0.98, "ωB97M-V": 1.19}], "agreement": {"margin": 0.03, "all methods but RPBE": {"on_each_member's_sign": {"agree": 2, "disagree": 0}, "on_each_pair's_order": {"agree": 1, "disagree": 0}}, "all methods": {"on_each_member's_sign": {"agree": 2, "disagree": 0}, "on_each_pair's_order": {"agree": 1, "disagree": 0}}, "HSE06-D3(BJ) against r²SCAN+rVV10": {"on_each_member's_sign": {"agree": 2, "disagree": 0}, "on_each_pair's_order": {"agree": 1, "disagree": 0}, "mean_difference": 0.03, "mean_absolute_difference_as_percent_of_the_mean_size": 4.5, "mean_absolute_difference_in_changes_between_members_as_percent_of_their_mean_size": 14.7}, "rev-vdW-DF2 against r²SCAN+rVV10": {"on_each_member's_sign": {"agree": 2, "disagree": 0}, "on_each_pair's_order": {"agree": 1, "disagree": 0}, "mean_difference": -0.25, "mean_absolute_difference_as_percent_of_the_mean_size": 14.0, "mean_absolute_difference_in_changes_between_members_as_percent_of_their_mean_size": 16.5}, "ωB97M-V against r²SCAN+rVV10": {"on_each_member's_sign": {"agree": 2, "disagree": 0}, "on_each_pair's_order": {"agree": 1, "disagree": 0}, "mean_difference": -0.07, "mean_absolute_difference_as_percent_of_the_mean_size": 3.9, "mean_absolute_difference_in_changes_between_members_as_percent_of_their_mean_size": 3.7}, "RPBE against r²SCAN+rVV10": {"on_each_member's_sign": {"agree": 2, "disagree": 0}, "on_each_pair's_order": {"agree": 1, "disagree": 0}, "mean_difference": -0.615, "mean_absolute_difference_as_percent_of_the_mean_size": 34.5, "mean_absolute_difference_in_changes_between_members_as_percent_of_their_mean_size": 65.1}}}]}